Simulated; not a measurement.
{"material": "amorphous Si₉₀Sr₁₀ oxynitride with 35% N", "family": "silicate, aluminate and oxynitride glasses", "design": {"Al": 0, "Mg": 0, "Sr": 10, "La": 0, "Y": 0, "Sc": 0, "Ta": 0, "Ti": 0, "nitrogen": 35}, "nominal_atomic_percent": {"Si": 34.39, "Sr": 3.82, "O": 40.16, "N": 21.63}, "method": "One small cell of this glass, which a learned potential quenched from the melt. r²SCAN in the DFT code relaxed the atoms without spin, in a cell whose volume the potential had set, and HSE06 was run on the result. A gap lies between a cell's highest filled and lowest empty levels at Γ, so tail and defect states count. The formation energy is from the elements' crystals and O₂ and N₂ molecules, with no correction. The quench is many orders of magnitude faster than any real melt's, and the glass has no hydrogen or pores, so a deposited film may be denser or lighter. This composition may crystallise, unmix or lose nitrogen when it is really melted.", "check_against_measurements": "None of these values has been checked against measurements.", "atoms_in_the_cell": {"N": 16, "O": 31, "Si": 26, "Sr": 3}, "shows_crystalline_order": false, "formation_energy_ev_per_atom": -2.231, "r2scan_gap_ev": 3.579, "hse06_gap_ev": 4.533, "relaxation": {"converged": true, "steps": 7, "energy_change_ev": -0.104, "largest_force_left_ev_per_angstrom": 0.047}, "structure_from_the_learned_potential": {"cubic_cell_side_angstrom": 10.019, "positions_angstrom": {"N": [[0.662, 8.783, 6.896], [3.022, 6.815, 2.496], [3.34, 2.67, 5.257], [5.293, 4.014, 6.699], [0.776, 3.864, 4.684], [2.088, 8.854, 3.505], [6.963, 6.74, 0.151], [8.382, 0.164, 5.82], [9.906, 3.654, 8.73], [1.006, 1.01, 5.253], [5.648, 4.057, 9.344], [0.78, 6.701, 4.671], [1.807, 1.637, 2.871], [3.718, 1.94, 0.247], [0.188, 5.809, 6.869], [5.454, 6.576, 7.823]], "O": [[3.593, 4.197, 3.148], [9.623, 9.727, 3.397], [7.795, 5.319, 8.061], [9.763, 1.131, 7.884], [6.333, 6.024, 5.069], [4.829, 9.292, 8.93], [9.144, 8.508, 0.268], [7.929, 4.802, 2.068], [2.776, 5.149, 6.103], [5.001, 8.595, 2.923], [8.383, 7.637, 6.085], [3.266, 4.692, 0.655], [3.297, 9.717, 1.398], [3.161, 3.58, 8.169], [4.416, 1.686, 2.841], [1.604, 8.069, 9.424], [9.902, 6.087, 9.596], [5.968, 3.226, 4.008], [7.573, 8.86, 8.316], [7.025, 9.975, 3.466], [5.884, 8.853, 6.47], [7.314, 7.377, 2.695], [5.407, 5.63, 1.908], [7.51, 2.542, 7.755], [8.507, 1.985, 0.181], [0.539, 7.082, 1.856], [6.757, 9.288, 0.959], [2.56, 0.299, 8.332], [5.034, 1.675, 8.033], [8.515, 2.066, 3.6], [3.304, 8.084, 7.269]], "Si": [[3.556, 3.781, 6.576], [7.584, 8.368, 9.876], [6.443, 5.661, 8.965], [3.459, 8.511, 2.527], [4.017, 0.742, 8.945], [4.888, 8.238, 7.642], [3.921, 3.6, 9.639], [1.203, 5.221, 5.557], [4.425, 2.978, 3.912], [2.01, 8.795, 7.994], [5.987, 3.007, 7.948], [10.0, 7.359, 6.128], [1.46, 7.261, 3.208], [6.536, 8.784, 2.52], [0.352, 7.469, 0.272], [9.477, 5.161, 8.286], [7.518, 8.918, 6.653], [8.924, 2.317, 8.67], [1.129, 0.215, 3.693], [3.835, 5.385, 2.072], [6.978, 6.061, 1.767], [9.994, 0.353, 6.49], [1.701, 2.474, 4.603], [8.39, 0.561, 4.121], [3.202, 1.298, 1.815], [5.685, 5.638, 6.399]], "Sr": [[0.013, 3.628, 1.316], [8.058, 4.226, 4.627], [6.758, 2.267, 1.794]]}}, "structure_relaxed_by_dft": {"cubic_cell_side_angstrom": 10.019, "positions_angstrom": {"N": [[0.659, 8.787, 6.885], [3.03, 6.823, 2.497], [3.338, 2.672, 5.259], [5.295, 4.021, 6.675], [0.773, 3.859, 4.71], [2.1, 8.855, 3.517], [6.985, 6.726, 0.148], [8.384, 0.159, 5.835], [9.874, 3.656, 8.754], [0.982, 1.019, 5.246], [5.656, 4.055, 9.333], [0.802, 6.699, 4.674], [1.817, 1.621, 2.894], [3.702, 1.941, 0.23], [0.195, 5.812, 6.874], [5.438, 6.584, 7.831]], "O": [[3.594, 4.215, 3.16], [9.636, 9.699, 3.415], [7.777, 5.315, 8.043], [9.774, 1.141, 7.884], [6.237, 6.074, 5.063], [4.82, 9.317, 8.909], [9.148, 8.533, 0.251], [7.932, 4.779, 2.061], [2.794, 5.16, 6.111], [5.019, 8.567, 2.94], [8.377, 7.614, 6.089], [3.297, 4.694, 0.654], [3.324, 9.727, 1.425], [3.148, 3.598, 8.167], [4.423, 1.739, 2.816], [1.601, 8.076, 9.409], [9.871, 6.108, 9.591], [5.972, 3.254, 4.019], [7.545, 8.829, 8.315], [7.05, 9.945, 3.472], [5.876, 8.838, 6.453], [7.34, 7.344, 2.689], [5.425, 5.621, 1.932], [7.514, 2.547, 7.734], [8.495, 1.929, 0.167], [0.55, 7.122, 1.845], [6.762, 9.265, 0.971], [2.554, 0.306, 8.311], [5.024, 1.696, 8.029], [8.514, 2.055, 3.611], [3.303, 8.082, 7.257]], "Si": [[3.563, 3.786, 6.574], [7.592, 8.359, 9.876], [6.441, 5.666, 8.955], [3.474, 8.512, 2.552], [4.003, 0.76, 8.927], [4.883, 8.246, 7.641], [3.93, 3.615, 9.622], [1.213, 5.223, 5.558], [4.432, 3.0, 3.927], [2.007, 8.797, 7.977], [5.997, 3.016, 7.928], [10.0, 7.353, 6.125], [1.465, 7.277, 3.205], [6.558, 8.75, 2.528], [0.345, 7.478, 0.258], [9.473, 5.163, 8.291], [7.512, 8.901, 6.649], [8.915, 2.308, 8.674], [1.131, 0.212, 3.709], [3.849, 5.386, 2.08], [6.989, 6.04, 1.76], [9.997, 0.361, 6.498], [1.694, 2.474, 4.606], [8.411, 0.55, 4.129], [3.208, 1.304, 1.823], [5.641, 5.659, 6.404]], "Sr": [[9.998, 3.574, 1.299], [8.041, 4.256, 4.627], [6.773, 2.209, 1.838]]}}, "run_times": ["a learned potential's quench at 7 K/ps in LAMMPS, 4 melts to a run, 4 runs (398 atoms): 3,651 to 5,310 s each on 4 vCPUs (AMD EPYC, Intel Xeon).", "a learned potential's quench of 6 small cells in LAMMPS (81 atoms): 297 s on 4 vCPUs (AMD EPYC).", "r²SCAN relaxation, 6 runs (76 to 81 atoms): 36 to 63 s each on 16 vCPUs (AMD EPYC, Intel Xeon).", "r²SCAN single point, 6 runs (76 to 81 atoms): 7 to 24 s each on 16 vCPUs (AMD EPYC, Intel Xeon).", "HSE06 single point, 6 runs (76 to 81 atoms): 16 to 29 s each on 16 vCPUs (AMD EPYC, Intel Xeon)."]}